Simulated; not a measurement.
{"material": "P6₃mc AlN(10-10) on Fm-3m PbSe(100)", "family": "junctions of semiconductors and insulators", "design": {"substrate": "PbSe", "film": "AlN", "fit": 1}, "method": "One abrupt interface between two stoichiometric slabs in vacuum, at 0 K, with the film strained to the substrate. Indices are on the axes of each space group's standard setting. Each crystal was relaxed beforehand in r²SCAN+rVV10 in VASP. The learned potential PET-MAD ranked its faces and endings, and with D3 chose the arrangement, and but for magnetic metals and some other magnets set the film's thinning and inner displacements and each slab's far face, which DFT holds as they are. r²SCAN+rVV10 in our DFT code (PAW, 480 eV, dipole correction) relaxed up to 6 Å on each side of the interface, and the same atoms of each slab alone, for up to three pairs of endings. The values are those of the pair with the highest work of separation less the cost of its two cuts, which is the potential's less what the bare slabs gain in DFT. Band edges are those of the unstrained bulk crystals in HSE06, plus any spin–orbit shift, lined up by the atoms' potentials in each slab's middle, and followed to the interface along any field there. The spin–orbit shifts of PbSe are HSE06's own, on that build. They're how far the whole zone's edges move, against the mean potential, when the coupling is turned on.", "check_against_measurements": {"summary": "The valence offsets were compared with published measurements on 103 pairs, whatever face was measured, and the conduction offsets on 40, many of them derived from measured gaps. They were 0.91 and 0.93 eV off (root mean square). Half of the valence offsets were within 0.38 eV, but 19 missed by over 1 eV, and the worst by 3.9 eV. Sorted afterwards, those with a face that is said to be made neutral by a partly filled plane, or with a warning of a field, did no better than predicting no change, and those with a gap of over 6 eV were about 1.2 eV off. The work and the dipole are unchecked. About a fifth of the library was added after this comparison: most of its magnets, ordered alloys and semimetals, every crystal of over 24 atoms, and those with Pr, Nd or a noble gas.", "properties": {"valence offset": {"bar": "missed, with a mean error in a change of 0.92 eV, against a bar of 0.35 and 1.76 for predicting no change", "least_change_taken_as_resolved": "0.95 eV"}, "conduction offset": {"bar": "missed, with a mean error in a change of 0.70 eV, against a bar of 0.35 and 1.42 for predicting no change", "least_change_taken_as_resolved": "0.95 eV"}}}, "known_limit": "Our DFT code often warns that a k-mesh, which is shifted off Γ, lacks the crystal's symmetry. For 107 bulk crystals with that warning, the HSE06 gaps were within 0.1 eV of VASP's. Its effect on the slabs is untested.", "warnings": ["Nothing tests how far the two crystals would react in time, or whether this interface could be grown. Other faces, endings or oxygen contents can give very different values."], "caution": "Some of these results are doubtful; see the notes after them.", "substrate": {"formula": "PbSe", "space_group": "Fm-3m", "lattice_lengths_A": [6.145, 6.145, 6.145], "face": "(100)", "cells_in_the_ending": 1, "outer_planes_before_relaxing": "PbSe, PbSe at 3.1 Å", "on_the_relaxed_bare_face": "each element's outermost atom lies at a depth of 0.0 Å for Se and 0.1 Å for Pb", "hse06_gap_eV": 0.15, "r2scan_rvv10_gap_without_spin_orbit_coupling_eV": 0.57, "spin_orbit_coupling_included": true, "bare_ionisation_energy_eV": 4.51, "bare_electron_affinity_eV": 4.36}, "film": {"formula": "AlN", "space_group": "P6_3mc", "lattice_lengths_A": [3.102, 3.102, 4.972], "face": "(10-10)", "cells_in_the_ending": 1, "outer_planes_before_relaxing": "AlN, AlN at 0.9 Å, AlN at 2.7 Å", "on_the_relaxed_bare_face": "each element's outermost atom lies at a depth of 0.0 Å for N and 0.2 Å for Al", "note": "The lattice lengths are the unstrained crystal's, and the bare levels the strained film's.", "hse06_gap_eV": 5.64, "r2scan_rvv10_gap_without_spin_orbit_coupling_eV": 4.88, "spin_orbit_coupling_included": false, "bare_ionisation_energy_eV": 6.91, "bare_electron_affinity_eV": 1.26}, "fit": "6 cells of AlN(10-10) on 5 of PbSe(100), with [1-210] along [001], in 94.4 Å² and 248 atoms; the film is strained by +3.0% and −0.9% in the plane and −0.4% along its normal", "values": {"valence_offset_eV": -2.2, "conduction_offset_eV": 3.29, "work_of_separation_J_per_m2": 0.92, "shortest_distance_across_A": 2.39, "interface_dipole_eV": 0.19, "alignment": "straddling (type I), with the lower conduction edge in PbSe and the higher valence edge in PbSe"}, "standard_errors": {}, "definitions": {"valence_offset_eV": "The film's valence edge less the substrate's.", "conduction_offset_eV": "The film's conduction edge less the substrate's.", "work_of_separation_J_per_m2": "The energy to part the interface into two relaxed slabs, with the film still strained.", "shortest_distance_across_A": "The shortest distance between an atom of the substrate and one of the film.", "interface_dipole_eV": "How far joining raises the film's levels against the substrate's, from where a common vacuum level puts them."}, "search": ["the learned potential PET-MAD, with D3's dispersion, relaxed 32 placings, and has a work of separation of 0.95 J/m² for this one", "PbSe ends, before relaxing and in one cell of its face, in PbSe, PbSe at 3.1 Å", "AlN ends, before relaxing and in one cell of its face, in AlN, AlN at 0.9 Å, AlN at 2.7 Å"], "other_endings": [], "bonding": "shortest distance across 2.39 Å (N–Pb, the film's atom first); contacts within 1.17 times their covalent radii and 0.7 Å of both atoms' shortest: N–Pb 3.2 per nm² at 2.39–2.46 Å, Al–Se 4.2 per nm² at 2.49–2.77 Å, Al–Pb 1.1 per nm² at 3.03 Å", "structure": {"cell_A": [[4.345, 4.345, 0.0], [-13.036, 8.69, 0.0], [0.0, 0.0, 56.0]], "symbols": "Pb Se Pb Se Pb Se Pb Se Pb Se Pb Se Pb Se Pb Se Pb Se Pb Se Pb Se Pb Se Pb Se Pb Se Pb Se Pb Se Pb Se Pb Se Pb Se Pb Se Pb Se Pb Se Pb Se Pb Se Pb Se Pb Se Pb Se Pb Se Pb Se Pb Se Pb Se Pb Se Pb Se Pb Se Pb Se Pb Se Pb Se Pb Se Pb Se Pb Se Al N Al N Al N Al N Al N Al N Al N Al N Al N Al N Al N Al N Al N Al N Al N Al N Al N Al N Al N Al N Al N Al N Al N Al N Al N Al N Al N Al N Al N Al N Al N Al N Al N Al N Al N Al N Al N Al N Al N Al N Al N Al N Al N Al N Al N Al N Al N Al N Al N Al N Al N Al N Al N Al N Al N Al N Al N Al N Al N Al N Al N Al N Al N Al N Al N Al N Al N Al N Al N Al N Al N Al N Al N Al N Al N Al N Al N Al N Al N Al N Al N Al N Al N Al N", "substrate_atoms": 80, "positions_from_the_learned_potential_A": [[-6.52, 10.86, 7.54], [-8.69, 8.68, 7.52], [-8.69, 8.69, 10.42], [-6.52, 10.86, 10.43], [-6.52, 10.86, 13.63], [-8.69, 8.69, 13.63], [-8.69, 8.69, 16.7], [-6.52, 10.86, 16.7], [-6.52, 10.86, 19.77], [-8.69, 8.69, 19.77], [-8.69, 8.69, 22.85], [-6.52, 10.86, 22.85], [-6.58, 10.98, 25.87], [-8.61, 8.69, 25.95], [-7.92, 8.2, 29.56], [-10.6, 7.09, 29.31], [-2.18, 6.52, 7.54], [-4.35, 4.34, 7.52], [-4.35, 4.34, 10.42], [-2.18, 6.51, 10.43], [-2.17, 6.52, 13.63], [-4.35, 4.35, 13.63], [-4.35, 4.35, 16.7], [-2.17, 6.52, 16.7], [-2.17, 6.52, 19.77], [-4.35, 4.35, 19.77], [-4.35, 4.35, 22.85], [-2.17, 6.52, 22.85], [-2.3, 6.67, 26.16], [-4.3, 4.34, 25.87], [-4.0, 4.11, 29.4], [-2.74, 6.83, 29.36], [-6.52, 6.52, 7.54], [-4.35, 8.68, 7.52], [-4.35, 8.69, 10.42], [-6.52, 6.51, 10.43], [-6.52, 6.52, 13.63], [-4.35, 8.69, 13.63], [-4.35, 8.69, 16.7], [-6.52, 6.52, 16.7], [-6.52, 6.52, 19.77], [-4.35, 8.69, 19.77], [-4.35, 8.69, 22.85], [-6.52, 6.52, 22.85], [-6.5, 6.49, 25.86], [-4.36, 8.74, 25.82], [-4.67, 8.92, 29.0], [-6.48, 5.95, 28.94], [2.17, 2.17, 7.54], [-8.69, 13.03, 7.52], [4.34, 4.34, 10.42], [2.17, 2.17, 10.43], [2.17, 2.17, 13.63], [0.0, 0.0, 13.63], [0.0, 0.0, 16.7], [2.17, 2.17, 16.7], [2.17, 2.17, 19.77], [0.0, 0.0, 19.77], [0.0, 0.0, 22.85], [2.17, 2.17, 22.85], [-10.76, 10.82, 25.95], [0.02, 0.03, 25.81], [-12.92, 8.76, 29.17], [2.2, 2.26, 28.73], [-2.18, 2.17, 7.54], [-0.0, 4.34, 7.52], [-0.0, 4.34, 10.42], [-2.18, 2.17, 10.43], [-2.17, 2.17, 13.63], [-0.0, 4.35, 13.63], [-0.0, 4.35, 16.7], [-2.17, 2.17, 16.7], [-2.17, 2.17, 19.77], [-0.0, 4.35, 19.77], [-0.0, 4.35, 22.85], [-2.17, 2.17, 22.85], [-2.16, 2.22, 25.8], [-0.01, 4.44, 25.98], [0.3, 4.22, 28.77], [-1.9, 2.17, 29.12], [-0.67, 7.41, 48.29], [-6.25, 4.31, 48.48], [-5.62, 5.85, 47.73], [-6.98, 7.21, 47.68], [-3.84, 4.07, 45.83], [-5.19, 5.42, 45.87], [-4.55, 6.95, 44.99], [-5.91, 8.31, 44.99], [-0.57, 7.32, 43.2], [-6.28, 4.34, 43.2], [-5.64, 5.87, 42.31], [-7.0, 7.23, 42.3], [-3.83, 4.06, 40.52], [-5.19, 5.42, 40.53], [-4.56, 6.96, 39.63], [-5.92, 8.32, 39.63], [-0.57, 7.32, 37.85], [-6.28, 4.34, 37.85], [-5.64, 5.87, 36.95], [-7.0, 7.23, 36.95], [-3.84, 4.06, 35.19], [-5.21, 5.41, 35.16], [-4.58, 6.95, 34.29], [-5.91, 8.32, 34.28], [-0.58, 7.31, 32.5], [-6.27, 4.33, 32.45], [-5.8, 5.97, 31.69], [-7.07, 7.3, 31.67], [2.95, 3.79, 48.29], [1.71, 5.03, 48.48], [-2.0, 2.22, 47.73], [-3.36, 3.59, 47.68], [-0.22, 0.45, 45.83], [-1.57, 1.8, 45.87], [-0.93, 3.33, 44.99], [-2.29, 4.69, 44.99], [3.05, 3.7, 43.2], [1.69, 5.06, 43.2], [-2.02, 2.25, 42.31], [-3.38, 3.61, 42.3], [-0.21, 0.44, 40.52], [-1.57, 1.8, 40.53], [-0.94, 3.34, 39.63], [-2.3, 4.7, 39.63], [3.05, 3.7, 37.85], [1.69, 5.06, 37.85], [-2.02, 2.25, 36.95], [-3.38, 3.61, 36.95], [-0.21, 0.44, 35.18], [-1.57, 1.8, 35.17], [-0.96, 3.33, 34.31], [-2.31, 4.69, 34.29], [3.07, 3.69, 32.46], [1.72, 5.07, 32.47], [-2.08, 2.32, 31.64], [-3.4, 3.62, 31.64], [-6.46, 8.86, 48.29], [-7.7, 10.1, 48.48], [-7.07, 11.64, 47.73], [-12.78, 8.66, 47.68], [-5.29, 9.87, 45.83], [-6.64, 11.21, 45.87], [-10.34, 8.4, 44.99], [-11.71, 9.76, 44.99], [-6.37, 8.77, 43.2], [-7.73, 10.13, 43.2], [-7.09, 11.67, 42.31], [-12.8, 8.68, 42.3], [-5.28, 9.85, 40.52], [-6.64, 11.22, 40.53], [-10.35, 8.41, 39.63], [-11.71, 9.77, 39.63], [-6.37, 8.77, 37.85], [-7.73, 10.13, 37.85], [-7.09, 11.67, 36.95], [-12.8, 8.68, 36.95], [-5.27, 9.84, 35.18], [-6.63, 11.2, 35.18], [-10.37, 8.41, 34.33], [-11.72, 9.76, 34.29], [-6.31, 8.77, 32.48], [-7.67, 10.13, 32.48], [-7.08, 11.71, 31.65], [-12.76, 8.65, 31.6], [-2.84, 5.24, 48.29], [-4.08, 6.48, 48.48], [-3.45, 8.02, 47.73], [-4.81, 9.38, 47.68], [-1.67, 6.24, 45.83], [-3.02, 7.59, 45.87], [-6.72, 4.78, 44.99], [-8.08, 6.14, 44.99], [-2.75, 5.15, 43.2], [-4.11, 6.51, 43.2], [-3.47, 8.04, 42.31], [-4.83, 9.4, 42.3], [-1.66, 6.23, 40.52], [-3.02, 7.59, 40.53], [-6.73, 4.79, 39.63], [-8.09, 6.15, 39.63], [-2.75, 5.15, 37.85], [-4.11, 6.51, 37.85], [-3.47, 8.04, 36.95], [-4.83, 9.4, 36.95], [-1.66, 6.22, 35.17], [-3.02, 7.58, 35.15], [-6.74, 4.78, 34.29], [-8.09, 6.13, 34.27], [-2.76, 5.14, 32.49], [-4.17, 6.45, 32.46], [-3.45, 7.97, 31.67], [-4.74, 9.3, 31.59], [0.78, 1.62, 48.29], [-0.46, 2.86, 48.48], [0.18, 4.4, 47.73], [-1.19, 5.76, 47.68], [1.95, 2.62, 45.83], [0.6, 3.97, 45.87], [1.25, 5.5, 44.99], [-0.12, 6.86, 44.99], [0.88, 1.53, 43.2], [-0.48, 2.89, 43.2], [0.15, 4.42, 42.31], [-1.21, 5.78, 42.3], [1.96, 2.61, 40.52], [0.6, 3.97, 40.53], [1.24, 5.51, 39.63], [-0.12, 6.87, 39.63], [0.88, 1.53, 37.85], [-0.48, 2.89, 37.85], [0.15, 4.42, 36.95], [-1.21, 5.78, 36.95], [1.97, 2.61, 35.16], [0.6, 3.97, 35.15], [1.24, 5.53, 34.31], [-0.12, 6.88, 34.3], [0.89, 1.51, 32.46], [-0.49, 2.85, 32.47], [0.07, 4.51, 31.92], [-1.19, 5.75, 31.77], [-8.63, 6.69, 48.29], [-9.87, 7.93, 48.48], [-9.24, 9.47, 47.73], [-10.6, 10.83, 47.68], [-7.46, 7.69, 45.83], [-8.81, 9.04, 45.87], [-8.17, 10.57, 44.99], [-9.53, 11.93, 44.99], [-8.54, 6.6, 43.2], [-9.9, 7.96, 43.2], [-9.26, 9.49, 42.31], [-10.62, 10.85, 42.3], [-7.45, 7.68, 40.52], [-8.81, 9.04, 40.53], [-8.18, 10.58, 39.63], [-9.54, 11.94, 39.63], [-8.54, 6.6, 37.85], [-9.9, 7.96, 37.85], [-9.26, 9.49, 36.95], [-10.62, 10.85, 36.95], [-7.45, 7.67, 35.16], [-8.81, 9.05, 35.16], [-8.17, 10.61, 34.32], [-9.52, 11.95, 34.29], [-8.55, 6.54, 32.47], [-9.88, 7.92, 32.53], [-9.35, 9.59, 31.96], [-10.59, 10.83, 31.77]], "relaxed_positions_A": [[-6.52, 10.86, 7.54], [-8.69, 8.68, 7.52], [-8.69, 8.69, 10.42], [-6.52, 10.86, 10.43], [-6.52, 10.86, 13.63], [-8.69, 8.69, 13.63], [-8.69, 8.69, 16.7], [-6.52, 10.86, 16.7], [-6.52, 10.86, 19.77], [-8.69, 8.69, 19.77], [-8.69, 8.69, 22.85], [-6.52, 10.86, 22.85], [-6.57, 10.96, 25.88], [-8.59, 8.65, 26.01], [-8.06, 8.14, 29.61], [-10.83, 6.8, 29.31], [-2.18, 6.52, 7.54], [-4.35, 4.34, 7.52], [-4.35, 4.34, 10.42], [-2.18, 6.51, 10.43], [-2.17, 6.52, 13.63], [-4.35, 4.35, 13.63], [-4.35, 4.35, 16.7], [-2.17, 6.52, 16.7], [-2.17, 6.52, 19.77], [-4.35, 4.35, 19.77], [-4.35, 4.35, 22.85], [-2.17, 6.52, 22.85], [-2.23, 6.62, 26.03], [-4.28, 4.32, 25.87], [-3.97, 4.14, 29.39], [-2.55, 6.92, 29.39], [-6.52, 6.52, 7.54], [-4.35, 8.68, 7.52], [-4.35, 8.69, 10.42], [-6.52, 6.51, 10.43], [-6.52, 6.52, 13.63], [-4.35, 8.69, 13.63], [-4.35, 8.69, 16.7], [-6.52, 6.52, 16.7], [-6.52, 6.52, 19.77], [-4.35, 8.69, 19.77], [-4.35, 8.69, 22.85], [-6.52, 6.52, 22.85], [-6.46, 6.49, 25.82], [-4.33, 8.71, 25.8], [-4.54, 8.84, 28.84], [-6.28, 6.17, 28.95], [2.17, 2.17, 7.54], [-8.69, 13.03, 7.52], [4.34, 4.34, 10.42], [2.17, 2.17, 10.43], [2.17, 2.17, 13.63], [0.0, 0.0, 13.63], [0.0, 0.0, 16.7], [2.17, 2.17, 16.7], [2.17, 2.17, 19.77], [0.0, 0.0, 19.77], [0.0, 0.0, 22.85], [2.17, 2.17, 22.85], [-10.7, 10.77, 25.95], [0.04, 0.02, 25.82], [-12.9, 8.75, 29.16], [2.24, 2.25, 28.74], [-2.18, 2.17, 7.54], [-0.0, 4.34, 7.52], [-0.0, 4.34, 10.42], [-2.18, 2.17, 10.43], [-2.17, 2.17, 13.63], [0.0, 4.35, 13.63], [0.0, 4.35, 16.7], [-2.17, 2.17, 16.7], [-2.17, 2.17, 19.77], [0.0, 4.35, 19.77], [0.0, 4.35, 22.85], [-2.17, 2.17, 22.85], [-2.14, 2.19, 25.8], [0.01, 4.41, 25.99], [0.32, 4.19, 28.78], [-1.95, 2.16, 29.11], [-0.71, 7.4, 48.32], [-6.29, 4.3, 48.5], [-5.66, 5.84, 47.76], [-7.02, 7.2, 47.7], [-3.89, 4.06, 45.85], [-5.23, 5.41, 45.89], [-4.59, 6.94, 45.01], [-5.95, 8.3, 45.01], [-0.61, 7.31, 43.22], [-6.32, 4.33, 43.22], [-5.68, 5.86, 42.33], [-7.04, 7.22, 42.33], [-3.87, 4.05, 40.55], [-5.23, 5.41, 40.55], [-4.6, 6.95, 39.65], [-5.96, 8.31, 39.65], [-0.61, 7.31, 37.87], [-6.32, 4.33, 37.87], [-5.68, 5.86, 36.98], [-7.04, 7.22, 36.97], [-3.88, 4.05, 35.2], [-5.24, 5.41, 35.19], [-4.61, 6.94, 34.29], [-5.95, 8.31, 34.3], [-0.61, 7.3, 32.5], [-6.29, 4.34, 32.47], [-5.82, 5.97, 31.67], [-7.11, 7.28, 31.7], [2.91, 3.78, 48.32], [1.67, 5.02, 48.5], [-2.04, 2.21, 47.76], [-3.4, 3.58, 47.7], [-0.26, 0.44, 45.85], [-1.61, 1.79, 45.89], [-0.97, 3.32, 45.01], [-2.33, 4.68, 45.01], [3.01, 3.69, 43.22], [1.65, 5.05, 43.22], [-2.06, 2.24, 42.33], [-3.42, 3.6, 42.33], [-0.25, 0.43, 40.55], [-1.61, 1.79, 40.55], [-0.98, 3.33, 39.65], [-2.34, 4.69, 39.65], [3.01, 3.69, 37.87], [1.65, 5.05, 37.87], [-2.06, 2.24, 36.98], [-3.42, 3.6, 36.97], [-0.25, 0.43, 35.2], [-1.61, 1.79, 35.19], [-1.0, 3.32, 34.31], [-2.35, 4.68, 34.32], [3.04, 3.68, 32.47], [1.69, 5.06, 32.48], [-2.12, 2.3, 31.63], [-3.43, 3.6, 31.66], [-6.5, 8.85, 48.32], [-7.74, 10.09, 48.5], [-7.11, 11.63, 47.76], [-12.82, 8.65, 47.7], [-5.33, 9.86, 45.85], [-6.68, 11.2, 45.89], [-10.38, 8.39, 45.01], [-11.75, 9.75, 45.01], [-6.41, 8.76, 43.22], [-7.77, 10.12, 43.22], [-7.13, 11.66, 42.33], [-12.84, 8.67, 42.33], [-5.32, 9.84, 40.55], [-6.68, 11.21, 40.55], [-10.39, 8.4, 39.65], [-11.75, 9.76, 39.65], [-6.41, 8.76, 37.87], [-7.77, 10.12, 37.87], [-7.13, 11.66, 36.98], [-12.84, 8.67, 36.97], [-5.31, 9.83, 35.19], [-6.67, 11.2, 35.2], [-10.41, 8.39, 34.33], [-11.76, 9.74, 34.31], [-6.35, 8.76, 32.49], [-7.72, 10.12, 32.52], [-7.13, 11.67, 31.66], [-12.79, 8.63, 31.61], [-2.88, 5.23, 48.32], [-4.12, 6.47, 48.5], [-3.49, 8.01, 47.76], [-4.85, 9.37, 47.7], [-1.71, 6.23, 45.85], [-3.06, 7.58, 45.89], [-6.76, 4.77, 45.01], [-8.13, 6.13, 45.01], [-2.79, 5.14, 43.22], [-4.15, 6.5, 43.22], [-3.51, 8.03, 42.33], [-4.87, 9.39, 42.33], [-1.7, 6.22, 40.55], [-3.06, 7.58, 40.55], [-6.77, 4.78, 39.65], [-8.13, 6.14, 39.65], [-2.79, 5.14, 37.87], [-4.15, 6.5, 37.87], [-3.51, 8.03, 36.98], [-4.87, 9.39, 36.97], [-1.69, 6.21, 35.18], [-3.06, 7.58, 35.17], [-6.77, 4.77, 34.29], [-8.13, 6.12, 34.3], [-2.79, 5.13, 32.5], [-4.19, 6.45, 32.47], [-3.48, 7.98, 31.67], [-4.77, 9.28, 31.63], [0.74, 1.61, 48.32], [-0.5, 2.85, 48.5], [0.13, 4.39, 47.76], [-1.23, 5.75, 47.7], [1.91, 2.61, 45.85], [0.56, 3.96, 45.89], [1.2, 5.49, 45.01], [-0.16, 6.85, 45.01], [0.83, 1.52, 43.22], [-0.53, 2.88, 43.22], [0.11, 4.41, 42.33], [-1.25, 5.77, 42.33], [1.92, 2.6, 40.55], [0.56, 3.96, 40.55], [1.2, 5.5, 39.65], [-0.16, 6.86, 39.65], [0.83, 1.52, 37.87], [-0.53, 2.88, 37.87], [0.11, 4.41, 36.98], [-1.25, 5.77, 36.97], [1.93, 2.6, 35.17], [0.56, 3.97, 35.17], [1.2, 5.52, 34.31], [-0.16, 6.88, 34.32], [0.85, 1.48, 32.47], [-0.53, 2.83, 32.48], [0.05, 4.48, 31.89], [-1.2, 5.72, 31.82], [-8.68, 6.68, 48.32], [-9.92, 7.92, 48.5], [-9.28, 9.46, 47.76], [-10.65, 10.82, 47.7], [-7.51, 7.68, 45.85], [-8.85, 9.03, 45.89], [-8.21, 10.56, 45.01], [-9.58, 11.92, 45.01], [-8.58, 6.59, 43.22], [-9.94, 7.95, 43.22], [-9.31, 9.48, 42.33], [-10.67, 10.84, 42.33], [-7.49, 7.67, 40.55], [-8.86, 9.03, 40.55], [-8.22, 10.57, 39.65], [-9.58, 11.93, 39.65], [-8.58, 6.59, 37.87], [-9.94, 7.95, 37.87], [-9.31, 9.48, 36.98], [-10.67, 10.84, 36.97], [-7.49, 7.67, 35.18], [-8.85, 9.04, 35.18], [-8.21, 10.59, 34.33], [-9.56, 11.95, 34.31], [-8.59, 6.52, 32.49], [-9.93, 7.9, 32.53], [-9.38, 9.57, 31.93], [-10.62, 10.81, 31.79]], "largest_force_eV_per_A": 0.061}, "notes_on_the_results": {"warnings": ["Spin–orbit coupling may close or invert PbSe's gap, so its edges may be out by a few tenths of an eV.", "The comparison with measurements had no search of the whole zone, and took every spin–orbit shift from r²SCAN, so it doesn't test how the edges of PbSe are found here."]}, "run_times": ["structure search with the learned potential PET-MAD and D3 (248 atoms): 457 s on 16 vCPUs (AMD EPYC).", "r²SCAN+rVV10 potentials and edges of a bulk crystal in our DFT code, 2 runs (2 to 4 atoms): 4 s each on 16 vCPUs (AMD EPYC).", "HSE06 band edges of a bulk crystal in our DFT code, 2 runs (2 to 4 atoms): 6 to 8 s each on 16 vCPUs (AMD EPYC, Intel Xeon).", "r²SCAN+rVV10 relaxation of a slab in our DFT code, 3 runs (80 to 248 atoms): 90 to 2,122 s each on 16 vCPUs (AMD EPYC, Intel Xeon).", "r²SCAN+rVV10 single point of a slab in our DFT code, 3 runs (80 to 248 atoms): 60 to 769 s each on 16 vCPUs (AMD EPYC, Intel Xeon).", "HSE06 band edges of PbSe, at listed points and over the zone, in our DFT code (2 atoms): 9 s on 16 vCPUs (Intel Xeon).", "HSE06 band edges of PbSe over the zone, without and with spin–orbit coupling, each started from r²SCAN, in our DFT code (2 atoms): 41 s on 16 vCPUs (Intel Xeon).", "HSE06 band edges of AlN, at listed points and over the zone, in our DFT code (4 atoms): 10 s on 16 vCPUs (AMD EPYC)."]}